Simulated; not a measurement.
{"film": "amorphous InGaZnO₄", "defect": "a doubly ionised oxygen vacancy", "series": "Oxygen vacancies in whole cells of amorphous In–Ga–Zn oxides, from film to film", "method": "Plane-wave PAW DFT in our DFT code, at the one k-point (¼, ¼, ¼) and at the film's own fixed lattice. r²SCAN found the structures, with the middle of a smooth cutoff at 330 eV in the searches and then at 540 eV. HSE06, DD-PBE0 and HISS are single points at those structures, at 510 eV. DD-PBE0 has 1/ε∞ = 0.276 of exact exchange, by the film's calculated ε∞, and HISS is a double range-separated hybrid. An even number of electrons was relaxed without spin, and then tested for a lower magnetic state in r²SCAN, but not in the hybrids. \"HSE06, relaxed\" has each structure converged again in HSE06. The search alone was at the k-point (½, ½, ½). A site is named by the metals about its O in the perfect film. A vacancy's site is the O's place that is left over when all O are matched to those by the least movement. The vacancy was relaxed at every O, and again with each near O halfway into it. Further starts came from a learned potential, which relaxed nine hard shakes at every O, and annealed the 16 lowest sites for 16 ps at up to 900 K. The neutral vacancy was relaxed at every O and about the lowest ionised forms, with metals drawn together, but had no anneal of its own, which may raise the level. A neutral form counts only if it keeps its electrons, though one that gives them to the conduction band may lie lower. A minimum or a hop wasn't kept if its atoms that move over 0.5 Å (16 or more, for a neutral form) form a chain across the cell, and so join their own images. A glass can relax for good when it's disturbed. So at low or limiting minima the defect was undone and the film relaxed, and any gain of over 0.05 eV was added back there, and at each minimum that is nearer to that film than to the first. That test can miss a gain, so a low site may still owe some of its depth to one. It can also find a gain that a form hadn't taken, which puts that form too high. A vacancy's O was put back in its own place and in other holes, 24 of them for the lowest sites. Hops between those minima were then tried in rounds, the likeliest to carry the flow first, by nudged elastic bands, and each saddle was converged and relaxed down both sides. It gets the lesser of their gains, and lies no lower than either. A converged elastic band also joins its own ends, at its top, and a low one that failed to was run longer, with twice the images. A band can step over a narrow saddle or a gain, or pass through a minimum or a hop that spans the cell, and so may join its ends too low. A minimum's chain across the cell was counted from the first film. But once the search had ended, up to two refused minima of charge +2 were tested further, if they lay over 0.05 eV under the lowest and had no chain as counted from a film that had relaxed for good. Each was kept if it stayed that low after more tests for a gain, and also after allowing for its change against plain vacancies in a cell four times as large. A gain that those tests found was also added back at any kept minimum that is nearer to its film than to every earlier one. The long-range barrier is the top of the lowest way that was found from a site to its own periodic image, over the cell's lowest site, without the zero-point energy. The diffusivity D is that of one defect in equilibrium on the whole periodic network, as the mean of three axes. The search aims at the lowest way in any direction, so D is often that of one channel, which repeats from cell to cell. Rates are from harmonic transition-state theory with quantum modes and no thermal expansion, times Skodje and Truhlar's tunnelling factor for a parabolic barrier. A prefactor is one saddle's rate divided by exp(−barrier/kT), so it includes the zero-point energy, which the barrier leaves out. Every method's rate has r²SCAN's prefactor, in which any other mode within 15 cm⁻¹ of zero counts as 15. The modes are the whole cell's, at the search's settings. A site's share of the time includes its vibrations' free energy, and a rate from the lowest site counts only for that site's share. Only the sites and saddles that matter most were converged at 540 eV, and have their own hybrids and modes. The rest keep the search's energies, moved as those moved on average, though a hybrid can reorder them by a few tenths of an eV. A linear fit of ours, of the hybrids' energies to interatomic distances, then picked any further minima of charge +2 that a hybrid might put under the lowest, and up to three of those were converged too. One was passed over if it lay in another relaxed film, or if its own or a neighbour's undoing showed a gain in r²SCAN, or by that fit one of over half its depth in a hybrid. No value is the fit's. It also picked saddles to converge, where their assumed heights made a hybrid's way across seem too low or too high. A step's free energy is never taken as lower than that of either end. Where unconverged minima more than halved D in that way, the weightiest were converged too. A missed hop would make D too low, and a missed deeper site too high. A real film also has rarer and deeper sites than one cell, and other defects that trap, so fewer defects should move more slowly there. A formation energy has the Fermi level at the same method's conduction edge, with the atoms at rest, counts O from ½O₂ and H from ½H₂, and has Kumagai and Oba's correction for a charge's images, as the mean over the cell's converged structures at that charge. The level is the Fermi level at which the lowest forms that were found at the two charges tie, wherever they lie in the cell. It's counted from that edge, so one in the gap is negative. D is the vacancy's, as the net flow of O that it carries, and not a tracer's. D at the edge is for the Fermi level at the conduction edge, if the ionised vacancy freely becomes the cell's lowest neutral one, which is assumed not to move. That one's hops would raise it, and a lower neutral form would lower it. It leaves out the charge +1, and the change in vibrations between those two. In, Ga and Zn count as bonded to O within 2.65, 2.35 and 2.5 Å, and to H within 2.45, 2.2 and 2.25. A bond to O is broken or made if it passes that by 0.15 Å on both sides.", "film's_making": "The film is modelled by 8 cubic, periodic and stoichiometric cells of 168 atoms, with no surface and no hydrogen of their own. A learned potential cooled each from a melt, at 10 K/ps from 1,900 to 700 K, at no pressure. r²SCAN relaxed the cells to zero pressure, though a cube keeps a shear stress of about 1 GPa, and aged them: it put a vacancy (neutral, and +2) or a proton at each O, or a hydride beside each metal atom, relaxed, undid that and relaxed again, and kept any form that was over 0.04 eV lower with no O–O or metal–metal bond. A wider search can still find lower ones. A sputtered or ALD film isn't made so, and its structure may differ.", "known_errors": "An ionised vacancy's change fills much of so small a cell, so one cell's figures are rough. In six cells of different compositions, r²SCAN's search went on with more starts at every O, about 65% more hops and a longer anneal at 1,000 K. That found a lower way across in three, by 0.10 to 0.32 eV, and moved the barrier by 0.13 eV (root mean square; 9%) and D at 300 °C by 0.9 of a decade. In 12 cells the lowest site and the two weightiest saddles were converged again in a cell eight times as large, in r²SCAN at the lower cutoff and with no new search. The heights of 19 saddles moved by 0.27 eV (root mean square; 19% of the mean barrier), and by up to 0.8, while 5 didn't converge. None of those cells was of lowered density. A minimum that is nearer to several relaxed films than to the first takes the greatest of their gains, which may be too much. At the search's own sites every method takes r²SCAN's gain, which the lowest has in about a third of the cells. Some of a site's depth in a hybrid may be a gain of the film's that r²SCAN lacks. The remaining tests were of single hops in such films. At the full cutoff and with opposite finite differences, 12 hops' r²SCAN prefactors moved by 0.08 of a decade (root mean square; 20%), but the harmonic approximation itself wasn't tested. At the same structures, 31 r²SCAN barriers differed in VASP by 0.05 eV (root mean square; 6%). Against the RPA at the same structures, 36 barriers of defects with H were on average 12% lower in r²SCAN, and 7 to 8% in HSE06 and DD-PBE0, while HISS's scattered by 12%. For 24 of bare vacancies, the root mean square difference was 5% in HSE06 and DD-PBE0, 10% in r²SCAN and 14% in HISS.", "lab_check": "We found no measured barrier or rate that is known to be this defect's, so these values are unchecked. Models of films' anneals and transistors' drift that were built on like calculations have missed their tests against measurements.", "cell": {"name": "cell 6", "atoms": "In24 Ga24 Zn24 O96", "side_Å": 12.75, "film's_density_g/cm³": 5.84, "defects_per_cm³": "5e+20"}, "search": "724 relaxations and 630 tried hops gave 398 minima and 278 saddles that were kept. Of those, 7 sites and 15 tops were converged at 540 eV and kept, which in r²SCAN at 300 °C have 96% of the defect's time and 74% of the resistance. The main ones are given.", "lowest_sites": [{"site": "O 75 (Ga2Zn)", "film's_change": {"furthest_move": "Ga by 1.10 Å", "move_over_0.5_Å": "1 Ga", "bonds_made": "1 Ga–O"}, "over_the_lowest_eV": {"r²SCAN": 0.0, "HSE06": 0.0, "DD-PBE0": 0.0, "HISS": 0.0, "HSE06, relaxed": 0.0}, "share_of_the_defect's_time_in_r²SCAN": {"100 °C": "76%", "400 °C": "18%"}}, {"site": "O 123 (In2Zn)", "film's_change": {"furthest_move": "O by 1.07 Å", "move_over_0.5_Å": "5 O, 1 Ga and 3 Zn", "bonds_broken": "2 Ga–O and 2 Zn–O", "bonds_made": "2 In–O, 2 Ga–O and 2 Zn–O"}, "over_the_lowest_eV": {"r²SCAN": 0.14, "HSE06": 0.15, "DD-PBE0": 0.15, "HISS": 0.17, "HSE06, relaxed": 0.14}, "share_of_the_defect's_time_in_r²SCAN": {"100 °C": "14%", "400 °C": "22%"}}, {"site": "O 100 (Ga2Zn2)", "film's_change": {"furthest_move": "O by 1.52 Å", "move_over_0.5_Å": "7 O, 2 In and 3 Zn", "bonds_broken": "3 In–O, 2 Ga–O and 4 Zn–O", "bonds_made": "3 In–O and 2 Zn–O"}, "over_the_lowest_eV": {"r²SCAN": 0.21, "HSE06": 0.18, "DD-PBE0": 0.17, "HISS": 0.03, "HSE06, relaxed": 0.15}, "share_of_the_defect's_time_in_r²SCAN": {"100 °C": "6%", "400 °C": "39%"}}], "lowest_way_across_in_r²SCAN": {"steps": 19, "sites": "O 166 (InGaZn2), O 108 (Ga2Zn2), O 84 (In2Zn2), O 127 (In2Ga2), O 124 (InGa2), O 135 (In2GaZn), O 75 (Ga2Zn), O 114 (GaZn2), O 159 (GaZn2), O 166 (InGaZn2)"}, "limiting_steps": [{"step": "O moves into the vacancy", "top": "a saddle", "sites": ["In2GaZn", "InGaZn2"], "O_moves_Å": 2.02, "film's_change": {"furthest_move": "O by 2.02 Å", "move_over_0.5_Å": "2 O and 1 Ga", "bonds_broken": "1 Ga–O and 2 Zn–O", "bonds_made": "2 In–O"}, "moving_O's_metals": "Zn at 1.97 Å (4 O), In at 2.09 Å (5 O), Ga at 2.30 Å (6 O), In at 2.59 Å (6 O)", "imaginary_wavenumber_cm⁻¹": 108, "prefactor_from_r²SCAN's_lowest_site_THz": {"100 °C": 1000.0, "200 °C": 990.0, "300 °C": 970.0, "400 °C": 950.0}, "share_of_the_network's_resistance_in_r²SCAN": {"100 °C": "28%", "400 °C": "9%"}}, {"step": "the film rearranges about the defect", "top": "a saddle", "sites": ["GaZn2", "InGaZn2"], "O_moves_Å": 1.28, "film's_change": {"furthest_move": "O by 1.28 Å", "move_over_0.5_Å": "1 O and 1 Ga", "bonds_broken": "1 In–O, 2 Ga–O and 1 Zn–O", "bonds_made": "1 Ga–O"}, "moving_O's_metals": "Zn at 1.95 Å (4 O), Zn at 2.00 Å (4 O), In at 2.32 Å (6 O)", "atoms_within_3.5_Å_of_the_moving_O_xyz": "O 0.00 0.00 0.00; Zn -0.19 -1.20 -1.52; Zn -1.28 1.32 0.79; In 2.21 0.41 -0.57; Ga -1.17 -1.40 1.91; O 1.85 -1.60 -1.37; Zn -1.01 1.76 -1.93; O -1.64 0.22 2.49; O -0.43 0.30 -3.02; O -2.42 1.82 -0.67; O -0.24 2.53 1.94; O 2.98 -0.55 1.18; O 0.27 -2.16 2.64; O 2.40 2.50 -0.11", "imaginary_wavenumber_cm⁻¹": 156, "over_the_lowest_site_eV": {"r²SCAN": 1.39, "HSE06": 1.48, "DD-PBE0": 1.52, "HISS": 1.63, "HSE06, relaxed": 1.48}, "prefactor_from_r²SCAN's_lowest_site_THz": {"100 °C": 90.0, "200 °C": 82.0, "300 °C": 79.0, "400 °C": 76.0}, "share_of_the_network's_resistance_in_r²SCAN": {"100 °C": "26%", "400 °C": "10%"}, "sets_the_barrier_in": ["r²SCAN"]}, {"step": "O moves into the vacancy", "top": "a saddle", "sites": ["Ga2Zn", "In2GaZn"], "O_moves_Å": 2.22, "film's_change": {"furthest_move": "O by 2.22 Å", "move_over_0.5_Å": "3 O, 1 Zn and 1 In", "bonds_broken": "2 In–O, 1 Ga–O and 1 Zn–O", "bonds_made": "1 Ga–O and 1 Zn–O"}, "moving_O's_metals": "Zn at 1.90 Å (4 O), In at 2.03 Å (4 O)", "imaginary_wavenumber_cm⁻¹": 174, "over_the_lowest_site_eV": {"r²SCAN": 1.27, "HSE06": 1.2, "DD-PBE0": 1.21, "HISS": 1.25, "HSE06, relaxed": 1.19}, "prefactor_from_r²SCAN's_lowest_site_THz": {"100 °C": 96.0, "200 °C": 97.0, "300 °C": 98.0, "400 °C": 98.0}, "share_of_the_network's_resistance_in_r²SCAN": {"100 °C": "4%", "400 °C": "14%"}}, {"step": "the film rearranges about the defect", "top": "a saddle", "sites": ["Ga2Zn2"], "O_moves_Å": 0.74, "film's_change": {"furthest_move": "Zn by 1.73 Å", "move_over_0.5_Å": "1 Zn and 3 O", "bonds_broken": "1 Ga–O and 2 Zn–O", "bonds_made": "1 In–O and 2 Zn–O"}, "moving_O's_metals": "In at 2.06 Å (6 O), In at 2.10 Å (5 O), In at 2.13 Å (6 O)", "imaginary_wavenumber_cm⁻¹": 66, "over_the_lowest_site_eV": {"r²SCAN": 1.38, "DD-PBE0": 1.47, "HISS": 1.63, "HSE06, relaxed": 1.4}, "prefactor_from_r²SCAN's_lowest_site_THz": {"100 °C": 7300.0, "200 °C": 6400.0, "300 °C": 6000.0, "400 °C": 5700.0}, "share_of_the_network's_resistance_in_r²SCAN": {"100 °C": "5%", "400 °C": "4%"}, "sets_the_barrier_in": ["HSE06, relaxed"]}, {"step": "the film rearranges about the defect", "top": "a saddle", "sites": ["Ga2Zn2", "In2Zn2"], "O_moves_Å": 1.37, "film's_change": {"furthest_move": "O by 1.37 Å", "move_over_0.5_Å": "3 O and 2 Zn", "bonds_broken": "3 Zn–O", "bonds_made": "1 Ga–O and 3 Zn–O"}, "moving_O's_metals": "Ga at 1.85 Å (4 O), Ga at 1.86 Å (4 O), In at 2.23 Å (6 O)", "atoms_within_3.5_Å_of_the_moving_O_xyz": "O 0.00 0.00 0.00; Ga -0.21 -0.07 -1.84; Ga 0.73 -0.90 1.46; In -0.21 2.14 0.61; O -0.83 1.67 -1.84; O 1.70 1.65 1.22; Zn 2.63 0.66 -0.26; O -0.18 -2.51 1.11; O -0.20 0.01 2.77; Zn -2.01 -1.71 1.00; O 1.38 -0.47 -2.69; O -1.16 -1.44 -2.63; O -2.26 2.23 1.07; O 2.37 -1.39 2.07", "imaginary_wavenumber_cm⁻¹": 98, "over_the_lowest_site_eV": {"r²SCAN": 1.39, "HSE06": 1.41, "HISS": 1.47, "HSE06, relaxed": 1.4}, "prefactor_from_r²SCAN's_lowest_site_THz": {"100 °C": 17.0, "200 °C": 17.0, "300 °C": 17.0, "400 °C": 18.0}, "share_of_the_network's_resistance_in_r²SCAN": {"100 °C": "0%", "400 °C": "1%"}, "sets_the_barrier_in": ["HSE06", "DD-PBE0"]}, {"step": "O moves into the vacancy", "top": "a saddle", "sites": ["In2GaZn", "InGa2Zn2"], "O_moves_Å": 2.1, "film's_change": {"furthest_move": "O by 2.10 Å", "move_over_0.5_Å": "1 O and 1 Zn", "bonds_broken": "1 In–O and 1 Zn–O", "bonds_made": "3 In–O and 2 Zn–O"}, "moving_O's_metals": "Ga at 1.78 Å (4 O), Zn at 1.87 Å (4 O), Zn at 2.45 Å (5 O)", "atoms_within_3.5_Å_of_the_moving_O_xyz": "O 0.00 0.00 0.00; Ga -0.88 1.54 -0.14; Zn 1.67 -0.71 -0.45; Zn -2.11 -1.17 -0.45; O -2.53 0.70 0.14; O 1.23 -2.40 0.43; In 0.63 -1.74 2.30; O -0.97 2.38 1.54; O -1.35 -1.04 2.68; O -1.38 -2.28 -1.84; O 1.45 1.96 -2.17; O -0.95 2.72 -1.60; In 0.82 1.98 2.53; O 3.29 0.49 -0.30; O 2.20 -1.14 -2.31; O 1.96 2.74 0.79", "imaginary_wavenumber_cm⁻¹": 109, "over_the_lowest_site_eV": {"HSE06": 1.54, "HISS": 1.42}, "prefactor_from_r²SCAN's_lowest_site_THz": {"100 °C": 29.0, "200 °C": 37.0, "300 °C": 43.0, "400 °C": 46.0}, "share_of_the_network's_resistance_in_r²SCAN": {"100 °C": "0%", "400 °C": "0%"}, "sets_the_barrier_in": ["HISS"]}], "long-range_barrier_eV": {"r²SCAN": 1.39, "HSE06": 1.41, "DD-PBE0": 1.43, "HISS": 1.42, "HSE06, relaxed": 1.4}, "its_range_across_methods": {"eV": 0.04, "percent_of_their_mean": 3}, "that_barrier_plus_the_lowest_site's_formation_energy_eV": {"r²SCAN": 3.43, "HSE06": 3.63, "DD-PBE0": 4.48, "HISS": 4.64, "HSE06, relaxed": 3.66}, "plainly_relaxed_vacancies_over_the_lowest_site_in_r²SCAN_eV": {"least": 0.0, "median": 1.43}, "level_(+2/0)_between_the_lowest_forms,_from_the_conduction_edge_eV": {"r²SCAN": 0.45, "HSE06": 0.26, "DD-PBE0": -0.14, "HISS": -0.04, "HSE06, relaxed": 0.23}, "diffusivity": {"100 °C": {"log10_of_D_in_cm²/s": {"r²SCAN": -18.6, "HSE06": -19.7, "DD-PBE0": -20.0, "HISS": -21.1, "HSE06, relaxed": -19.6}, "range_in_decades": 2.6, "log10_of_D_at_the_edge": {"r²SCAN": -18.6, "HSE06": -19.7, "DD-PBE0": -23.4, "HISS": -21.3, "HSE06, relaxed": -19.6}}, "200 °C": {"log10_of_D_in_cm²/s": {"r²SCAN": -14.9, "HSE06": -15.7, "DD-PBE0": -16.0, "HISS": -17.1, "HSE06, relaxed": -15.7}, "range_in_decades": 2.2, "log10_of_D_at_the_edge": {"r²SCAN": -14.9, "HSE06": -15.7, "DD-PBE0": -18.4, "HISS": -17.2, "HSE06, relaxed": -15.7}}, "300 °C": {"log10_of_D_in_cm²/s": {"r²SCAN": -12.6, "HSE06": -13.2, "DD-PBE0": -13.4, "HISS": -14.5, "HSE06, relaxed": -13.2}, "range_in_decades": 1.9, "log10_of_D_at_the_edge": {"r²SCAN": -12.6, "HSE06": -13.2, "HSE06, relaxed": -13.2}}, "400 °C": {"log10_of_D_in_cm²/s": {"r²SCAN": -11.1, "HSE06": -11.5, "DD-PBE0": -11.7, "HISS": -12.7, "HSE06, relaxed": -11.6}, "range_in_decades": 1.6, "log10_of_D_at_the_edge": {"r²SCAN": -11.1, "HSE06": -11.5, "DD-PBE0": -12.8, "HISS": -12.7, "HSE06, relaxed": -11.6}}}, "Arrhenius_fit_of_D": {"activation_energy_eV": {"r²SCAN": 1.25, "HSE06": 1.37, "DD-PBE0": 1.38, "HISS": 1.41, "HSE06, relaxed": 1.34}, "log10_of_D0_in_cm²/s": {"r²SCAN": -1.6, "HSE06": -1.2, "DD-PBE0": -1.3, "HISS": -2.2, "HSE06, relaxed": -1.4}}, "notes": ["The defect was undone at 49 minima of charge +2, and the film gained under 0.05 eV at each.", "At 1 of these sites and saddles the modes failed, or didn't suit a minimum or a saddle, so the others' stand in."], "run_times": ["rough r²SCAN relaxations of a search, in our DFT code, 8 runs (168 atoms): 38 to 387 s each on 4 vCPUs (AMD EPYC).", "rough r²SCAN searches for saddles, from guesses or nudged elastic bands, with their descents, in our DFT code, 2 runs (167 atoms): 886 to 1,470 s each on 4 vCPUs (AMD EPYC).", "rough r²SCAN searches for saddles, from guesses or nudged elastic bands, with their descents, in our DFT code, 194 runs (167 atoms): 34 to 139 s each on one H200.", "rough r²SCAN searches for saddles, from guesses or nudged elastic bands, with their descents, in our DFT code, 14 runs (167 atoms): 46 to 103 s each on one H100.", "rough r²SCAN relaxations of a search, in our DFT code, 103 runs (168 atoms): 8 to 37 s each on one H200.", "rough r²SCAN relaxations of a search, in our DFT code, 8 runs (168 atoms): 11 to 37 s each on one H100.", "r²SCAN relaxation and single point, in our DFT code, 7 runs (167 atoms): 12 to 21 s each on one H200.", "single points in HSE06, DD-PBE0, HISS, with the search for lower states, in our DFT code, 19 runs (167 atoms): 36 to 52 s each on one H200.", "HSE06 relaxation and single point, in our DFT code, 7 runs (167 atoms): 19 to 33 s each on one H200.", "the whole cell's rough r²SCAN force constants, by finite differences, in our DFT code, 19 runs (167 atoms): 113 to 185 s each on one H200.", "r²SCAN saddle search and single point, in our DFT code, 12 runs (167 atoms): 13 to 19 s each on one H200.", "HSE06 saddle search and single point, in our DFT code, 11 runs (167 atoms): 24 to 46 s each on one H200.", "HSE06 saddle search and single point, in our DFT code, 4 runs (167 atoms): 28 to 39 s each on one H100.", "the molecule O₂ in each method, in our DFT code (2 atoms): 231 s on 8 vCPUs (AMD EPYC).", "r²SCAN saddle search and single point, in our DFT code, 3 runs (167 atoms): 209 to 481 s each on 8 vCPUs (AMD EPYC, Intel Xeon).", "single points in HSE06, DD-PBE0, HISS, with the search for lower states, in our DFT code, 3 runs (167 atoms): 39 to 48 s each on one H100.", "the whole cell's rough r²SCAN force constants, by finite differences, in our DFT code, 3 runs (167 atoms): 127 to 157 s each on one H100."]}